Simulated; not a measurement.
{"formula": "RaTaF7", "space_group": "P2_1/m", "property": "band gap", "method": {"name": "HSE06, without phonons or spin–orbit coupling, but for the values that name the coupling", "program": "dft", "known_error": "We have no test on such crystals, and in our tests on other compounds of early transition metals HSE06 was usually wider than the measured gap, mostly an edge of absorption, by 0.4 to 1.0 eV."}, "notes": ["HSE06's band edges were sought on its k-mesh, at points where the ground state's bands lie at or near their edges, and where its own levels pointed to a narrower gap. So a place that symmetry doesn't fix is usually taken from those bands, and is only rough.", "The change that spin–orbit coupling makes to the gap is from HSE06 made self-consistent with it.", "Coordinates of k are in the reciprocal axes of the conventional cell.", "The remaining notes are on the crystal's structure and ground state.", "Nearly all the compounds of Ra from which the hull is built are copies of like elements' compounds, so a missing competing phase is likelier than usual."], "caution": "The crystal's structure or ground state is in some doubt; see the notes after the results.", "values": {"band_gap_eV": 8.0, "gap_type": "indirect", "valence_top_at": "Γ", "conduction_bottom_at": "zone-boundary point k = (0, 0, 0.5)", "least_direct_gap_eV": 8.07, "least_direct_gap_at": "near k = (0.04, 0.04, −0.33)", "band_gap_with_spin_orbit_eV": 7.95, "least_direct_gap_with_spin_orbit_eV": 8.03}, "structure": {"cell": {"a": 5.047, "b": 7.655, "c": 7.154, "beta": 94.02}, "sites": [["Ra", "2e", 0.0354, 0.25, 0.3073], ["Ta", "2e", 0.4539, 0.25, 0.7822], ["F", "2e", 0.1536, 0.25, 0.935], ["F", "2e", 0.6122, 0.25, 0.0409], ["F", "2e", 0.5823, 0.25, 0.5252], ["F", "4f", 0.2026, 0.0819, 0.6476], ["F", "4f", 0.3356, 0.541, 0.2082]], "relaxed_in": "r²SCAN", "starting_structure": "a guess, made by putting other elements into another crystal's structure, with its cell estimated from like compounds, by learned potentials and a fit to DFT's volumes"}, "ground_state": {"method": "r²SCAN", "program": "dft", "energy_above_hull_meV_per_atom": 12, "band_gap_eV": 6.42, "band_gap_with_spin_orbit_eV": 6.39, "magnetic_order": "none"}, "notes_on_the_results": {"notes": ["The remaining notes are on the crystal's structure and ground state.", "The crystal lies 12 meV per atom above another structure of this formula, one built by analogy with a form of BaTaF₇, in space group Pa-3."]}, "run_times": {"this_property": ["HSE06 single point with band energies, 2 runs (18 atoms): 10 s (16 k-points, bands at 2 k-points) and 36 s (24 k-points, bands at 6 k-points) on 16 vCPUs.", "HSE06+SOC single point with band energies (18 atoms, 16 k-points, bands at 2 k-points): 6.5 min on 32 vCPUs (Intel Xeon).", "Together these used 3.7 vCPU-hours."]}}